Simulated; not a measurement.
{"material": "P6₃/mmc InGaO₃(0001) on P4₂/mnm TiO₂(110)", "family": "junctions of semiconductors and insulators", "design": {"substrate": "TiO2", "film": "InGaO3", "fit": 1}, "method": "One abrupt interface between two stoichiometric slabs in vacuum, at 0 K, with the film strained to the substrate. Indices are on the axes of each space group's standard setting. Each crystal was relaxed beforehand in r²SCAN+rVV10 in VASP. The learned potential PET-MAD ranked its faces and endings, and with D3 chose the arrangement, and but for magnetic metals and some other magnets set the film's thinning and inner displacements and each slab's far face, which DFT holds as they are. r²SCAN+rVV10 in our DFT code (PAW, 480 eV, dipole correction) relaxed up to 6 Å on each side of the interface, and the same atoms of each slab alone, for up to three pairs of endings. The values are those of the pair with the highest work of separation less the cost of its two cuts, which is the potential's less what the bare slabs gain in DFT. Band edges are those of the unstrained bulk crystals in HSE06, plus any spin–orbit shift from r²SCAN in VASP, lined up by the atoms' potentials in each slab's middle, and followed to the interface along any field there.", "check_against_measurements": {"summary": "The valence offsets were compared with published measurements on 103 pairs, whatever face was measured, and the conduction offsets on 40, many of them derived from measured gaps. They were 0.91 and 0.93 eV off (root mean square). Half of the valence offsets were within 0.38 eV, but 19 missed by over 1 eV, and the worst by 3.9 eV. Sorted afterwards, those with a face that is said to be made neutral by a partly filled plane, or with a warning of a field, did no better than predicting no change, and those with a gap of over 6 eV were about 1.2 eV off. The work and the dipole are unchecked. About a fifth of the library was added after this comparison: most of its magnets, ordered alloys and semimetals, every crystal of over 24 atoms, and those with Pr, Nd or a noble gas.", "properties": {"valence offset": {"bar": "missed, with a mean error in a change of 0.92 eV, against a bar of 0.35 and 1.76 for predicting no change", "least_change_taken_as_resolved": "0.95 eV"}, "conduction offset": {"bar": "missed, with a mean error in a change of 0.70 eV, against a bar of 0.35 and 1.42 for predicting no change", "least_change_taken_as_resolved": "0.95 eV"}}}, "warnings": ["Nothing tests how far the two crystals would react in time, or whether this interface could be grown. Other faces, endings or oxygen contents can give very different values."], "caution": "Some of these results are doubtful; see the notes after them.", "substrate": {"formula": "TiO2", "space_group": "P4_2/mnm", "lattice_lengths_A": [4.587, 4.587, 2.957], "face": "(110)", "cells_in_the_ending": 1, "outer_planes_before_relaxing": "O, Ti₂O₂ at 1.3 Å, O at 2.5 Å", "on_the_relaxed_bare_face": "each element's outermost atom lies at a depth of 0.0 Å for O and 1.1 Å for Ti", "hse06_gap_eV": 3.37, "r2scan_rvv10_gap_without_spin_orbit_coupling_eV": 2.21, "spin_orbit_coupling_included": false, "bare_ionisation_energy_eV": 8.06, "bare_electron_affinity_eV": 4.69}, "film": {"formula": "InGaO3", "space_group": "P6_3/mmc", "lattice_lengths_A": [3.322, 3.322, 12.027], "face": "(0001)", "cells_in_the_ending": 2, "outer_planes_before_relaxing": "GaO, O₂ at 2.0 Å", "on_the_relaxed_bare_face": "each element's outermost atom lies at a depth of 0.0 Å for O, 0.7 Å for Ga and 3.5 Å for In", "note": "The lattice lengths are the unstrained crystal's, and the bare levels the strained film's.", "hse06_gap_eV": 3.3, "r2scan_rvv10_gap_without_spin_orbit_coupling_eV": 2.19, "spin_orbit_coupling_included": true, "bare_ionisation_energy_eV": 8.17, "bare_electron_affinity_eV": 4.88}, "fit": "4 cells of InGaO₃(0001) on 2 of TiO₂(110), with [01-10] along [001], in 38.4 Å² and 132 atoms; the film is strained by +2.8% and −2.3% in the plane and −0.1% along its normal", "values": {"valence_offset_eV": -0.38, "conduction_offset_eV": -0.45, "work_of_separation_J_per_m2": 0.51, "shortest_distance_across_A": 1.88, "interface_dipole_eV": -0.27, "alignment": "staggered (type II), with the lower conduction edge in InGaO₃ and the higher valence edge in TiO₂"}, "standard_errors": {}, "definitions": {"valence_offset_eV": "The film's valence edge less the substrate's.", "conduction_offset_eV": "The film's conduction edge less the substrate's.", "work_of_separation_J_per_m2": "The energy to part the interface into two relaxed slabs, with the film still strained.", "shortest_distance_across_A": "The shortest distance between an atom of the substrate and one of the film.", "interface_dipole_eV": "How far joining raises the film's levels against the substrate's, from where a common vacuum level puts them."}, "search": ["the learned potential PET-MAD, with D3's dispersion, relaxed 32 placings, and has a work of separation of 0.52 J/m² for this one", "TiO₂ ends, before relaxing and in one cell of its face, in O, Ti₂O₂ at 1.3 Å, O at 2.5 Å", "InGaO₃(0001) is made neutral by a partly filled outer plane, and ends, before relaxing and in 2 cells of its face, in GaO, O₂ at 2.0 Å"], "other_endings": [], "bonding": "shortest distance across 1.88 Å (Ga–O, the film's atom first); contacts within 1.17 times their covalent radii and 0.7 Å of both atoms' shortest: Ga–O 2.6 per nm² at 1.88 Å, O–Ti 2.6 per nm² at 2.01 Å", "structure": {"cell_A": [[5.915, 0.0, 0.0], [0.0, 6.488, 0.0], [0.0, 0.0, 53.76]], "symbols": "O Ti Ti O O O O Ti Ti O O O O Ti Ti O O O O Ti Ti O O O O Ti Ti O O O O Ti Ti O O O O Ti Ti O O O O Ti Ti O O O O Ti Ti O O O O Ti Ti O O O O Ti Ti O O O O Ti Ti O O O Ga O O O In In O O Ga O Ga O O O In In O O Ga O Ga O O O In In O O O Ga Ga O O O In In O O Ga O Ga O O O In In O O Ga O Ga O O O In In O O O Ga", "substrate_atoms": 72, "positions_from_the_learned_potential_A": [[0.01, 6.48, 7.39], [0.0, 3.24, 8.85], [1.5, 0.0, 8.45], [1.48, 2.03, 8.52], [1.48, 4.46, 8.52], [0.0, 0.0, 9.93], [0.0, 3.24, 10.64], [0.01, 6.49, 11.78], [1.48, 3.24, 12.0], [1.48, 5.19, 11.89], [1.48, 1.3, 11.89], [0.0, 3.24, 13.18], [0.0, 0.0, 13.88], [0.0, 3.24, 15.15], [1.48, 0.0, 15.15], [1.48, 1.97, 15.15], [1.48, 4.51, 15.15], [0.0, 0.0, 16.42], [0.0, 3.24, 17.13], [0.0, 0.0, 18.4], [1.48, 3.24, 18.4], [1.48, 5.22, 18.4], [1.48, 1.27, 18.4], [0.0, 3.24, 19.67], [0.0, 0.0, 20.37], [5.89, 3.23, 21.74], [1.34, 0.03, 21.72], [1.47, 1.97, 21.61], [1.49, 4.53, 21.68], [0.02, 0.01, 22.96], [5.91, 3.15, 23.6], [0.05, 6.28, 25.13], [1.53, 3.16, 24.97], [1.58, 5.22, 24.83], [1.47, 1.19, 25.17], [5.86, 3.49, 26.07], [2.97, 6.48, 7.39], [2.96, 3.24, 8.85], [4.45, 0.0, 8.45], [4.44, 2.03, 8.52], [4.44, 4.46, 8.52], [2.96, 0.0, 9.93], [2.96, 3.24, 10.64], [2.97, 6.49, 11.78], [4.44, 3.24, 12.0], [4.44, 5.19, 11.89], [4.44, 1.3, 11.89], [2.96, 3.24, 13.18], [2.96, 0.0, 13.88], [2.96, 3.24, 15.15], [4.44, 0.0, 15.15], [4.44, 1.97, 15.15], [4.44, 4.51, 15.15], [2.96, 0.0, 16.42], [2.96, 3.24, 17.13], [2.96, 0.0, 18.4], [4.44, 3.24, 18.4], [4.44, 5.22, 18.4], [4.44, 1.27, 18.4], [2.96, 3.24, 19.67], [2.96, 0.0, 20.37], [2.93, 3.28, 21.62], [4.39, 0.03, 21.5], [4.44, 1.97, 21.61], [4.41, 4.53, 21.68], [2.97, 0.11, 22.9], [2.94, 3.11, 23.61], [2.99, 0.05, 24.66], [4.38, 3.15, 24.95], [4.37, 5.25, 24.91], [4.48, 1.2, 25.16], [2.95, 3.29, 26.09], [4.16, 6.0, 45.62], [4.06, 1.14, 46.37], [1.76, 1.14, 43.76], [4.6, 6.0, 43.86], [0.77, 6.0, 42.8], [3.64, 1.13, 42.65], [2.69, 2.76, 41.64], [5.61, 1.13, 41.73], [2.71, 2.76, 39.73], [0.77, 6.0, 39.73], [5.67, 1.13, 39.73], [3.73, 1.13, 39.73], [2.68, 2.75, 37.78], [5.63, 1.13, 37.78], [0.72, 6.0, 36.73], [3.68, 1.13, 36.73], [1.72, 1.13, 35.68], [4.67, 6.0, 35.68], [1.68, 1.13, 33.73], [0.67, 6.0, 33.73], [4.64, 6.0, 33.73], [3.62, 1.13, 33.73], [1.73, 1.15, 31.8], [4.56, 5.99, 31.75], [0.67, 6.0, 30.91], [3.62, 1.14, 30.59], [2.8, 2.87, 29.81], [5.58, 0.98, 29.72], [0.28, 5.95, 27.09], [0.92, 0.77, 28.29], [4.16, 2.76, 45.62], [4.06, 4.38, 46.37], [1.76, 4.38, 43.76], [4.6, 2.76, 43.86], [0.77, 2.76, 42.8], [3.64, 4.38, 42.65], [2.69, 6.0, 41.64], [5.61, 4.38, 41.73], [2.71, 6.0, 39.73], [0.77, 2.76, 39.73], [5.67, 4.38, 39.73], [3.73, 4.38, 39.73], [2.68, 6.0, 37.78], [5.63, 4.38, 37.78], [0.72, 2.75, 36.73], [3.68, 4.38, 36.73], [1.72, 4.38, 35.68], [4.67, 2.75, 35.68], [1.68, 4.38, 33.73], [0.67, 2.76, 33.73], [4.64, 2.76, 33.73], [3.62, 4.38, 33.73], [1.71, 4.41, 31.78], [4.81, 2.71, 31.78], [0.78, 2.74, 30.59], [3.72, 4.31, 30.86], [2.22, 6.4, 29.36], [5.62, 4.44, 29.59], [1.02, 2.55, 28.15], [0.21, 4.14, 27.82]], "relaxed_positions_A": [[0.01, 6.48, 7.39], [0.0, 3.24, 8.85], [1.5, 0.0, 8.45], [1.48, 2.03, 8.52], [1.48, 4.46, 8.52], [0.0, 0.0, 9.93], [0.0, 3.24, 10.64], [0.01, 6.49, 11.78], [1.48, 3.24, 12.0], [1.48, 5.19, 11.89], [1.48, 1.3, 11.89], [0.0, 3.24, 13.18], [0.0, 0.0, 13.88], [0.0, 3.24, 15.15], [1.48, 0.0, 15.15], [1.48, 1.97, 15.15], [1.48, 4.51, 15.15], [0.0, 0.0, 16.42], [0.0, 3.24, 17.13], [0.0, 0.0, 18.4], [1.48, 3.24, 18.4], [1.48, 5.22, 18.4], [1.48, 1.27, 18.4], [0.0, 3.24, 19.67], [0.0, 0.0, 20.37], [5.91, 3.25, 21.72], [1.37, -0.02, 21.69], [1.47, 1.97, 21.61], [1.49, 4.53, 21.67], [0.01, 0.0, 22.95], [5.91, 3.16, 23.6], [0.04, 6.29, 25.12], [1.52, 3.18, 24.94], [1.57, 5.22, 24.83], [1.47, 1.2, 25.15], [5.86, 3.49, 26.07], [2.97, 6.48, 7.39], [2.96, 3.24, 8.85], [4.45, 0.0, 8.45], [4.44, 2.03, 8.52], [4.44, 4.46, 8.52], [2.96, 0.0, 9.93], [2.96, 3.24, 10.64], [2.97, 6.49, 11.78], [4.44, 3.24, 12.0], [4.44, 5.19, 11.89], [4.44, 1.3, 11.89], [2.96, 3.24, 13.18], [2.96, 0.0, 13.88], [2.96, 3.24, 15.15], [4.44, 0.0, 15.15], [4.44, 1.97, 15.15], [4.44, 4.51, 15.15], [2.96, 0.0, 16.42], [2.96, 3.24, 17.13], [2.96, 0.0, 18.4], [4.44, 3.24, 18.4], [4.44, 5.22, 18.4], [4.44, 1.27, 18.4], [2.96, 3.24, 19.67], [2.96, 0.0, 20.37], [2.95, 3.21, 21.62], [4.41, -0.02, 21.54], [4.43, 1.97, 21.61], [4.42, 4.53, 21.67], [2.97, 0.11, 22.9], [2.94, 3.12, 23.6], [2.99, 0.05, 24.67], [4.37, 3.16, 24.96], [4.37, 5.25, 24.92], [4.48, 1.21, 25.15], [2.94, 3.29, 26.09], [4.16, 6.0, 45.62], [4.06, 1.13, 46.36], [1.76, 1.13, 43.75], [4.6, 5.99, 43.85], [0.77, 5.99, 42.79], [3.64, 1.13, 42.64], [2.69, 2.75, 41.63], [5.62, 1.13, 41.72], [2.71, 2.75, 39.72], [0.78, 5.99, 39.72], [5.67, 1.13, 39.72], [3.73, 1.13, 39.72], [2.68, 2.75, 37.77], [5.64, 1.13, 37.77], [0.72, 5.99, 36.72], [3.68, 1.13, 36.72], [1.72, 1.13, 35.67], [4.68, 5.99, 35.67], [1.69, 1.13, 33.72], [0.67, 5.99, 33.72], [4.64, 5.99, 33.72], [3.62, 1.13, 33.72], [1.74, 1.15, 31.79], [4.56, 5.98, 31.75], [0.68, 5.99, 30.92], [3.63, 1.14, 30.6], [2.82, 2.86, 29.79], [5.58, 0.96, 29.72], [0.28, 5.96, 27.09], [0.92, 0.76, 28.29], [4.16, 2.75, 45.62], [4.06, 4.37, 46.36], [1.76, 4.37, 43.75], [4.6, 2.75, 43.85], [0.77, 2.75, 42.79], [3.64, 4.37, 42.64], [2.69, 5.99, 41.63], [5.62, 4.37, 41.72], [2.71, 5.99, 39.72], [0.78, 2.75, 39.72], [5.67, 4.37, 39.72], [3.73, 4.37, 39.72], [2.68, 5.99, 37.77], [5.64, 4.37, 37.77], [0.72, 2.75, 36.72], [3.68, 4.37, 36.72], [1.72, 4.37, 35.67], [4.68, 2.75, 35.67], [1.69, 4.37, 33.72], [0.67, 2.75, 33.72], [4.64, 2.75, 33.72], [3.62, 4.37, 33.72], [1.71, 4.4, 31.77], [4.81, 2.72, 31.77], [0.79, 2.74, 30.56], [3.73, 4.31, 30.83], [2.23, 6.38, 29.36], [5.62, 4.45, 29.57], [0.98, 2.54, 28.16], [0.22, 4.15, 27.8]], "largest_force_eV_per_A": 0.065}, "notes_on_the_results": {"warnings": ["InGaO₃'s bare levels, and so the dipole, are those of its partly filled plane, and may be far from a real surface's. So may the line-up, where the crystals hardly bond.", "The joined cell has rearranged, moving an atom of Ga in InGaO₃ by 1.3 Å, and another search could end elsewhere."]}, "run_times": ["structure search with the learned potential PET-MAD and D3 (132 atoms): 265 s on 16 vCPUs (Intel Xeon).", "r²SCAN+rVV10 potentials and edges of a bulk crystal in our DFT code, 2 runs (6 to 10 atoms): 4 to 6 s each on 16 vCPUs (AMD EPYC).", "HSE06 band edges of a bulk crystal in our DFT code, 2 runs (6 to 10 atoms): 6 to 8 s each on 16 vCPUs (AMD EPYC).", "r²SCAN+rVV10 relaxation of a slab in our DFT code, 3 runs (60 to 132 atoms): 45 to 271 s each on 16 vCPUs (AMD EPYC).", "r²SCAN+rVV10 single point of a slab in our DFT code, 3 runs (60 to 132 atoms): 25 to 122 s each on 16 vCPUs (AMD EPYC)."]}